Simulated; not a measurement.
{"formula": "RaNbO3", "space_group": "Pm-3m", "property": "orbital make-up of the electronic states", "method": {"name": "r²SCAN, with Löwdin's projections of the states", "program": "our DFT code", "known_error": "In our tests on 61 crystals, our DFT code and VASP agreed within 0.05 eV on a centre and 1 point on a share nine times in ten, but another choice of orbitals often changes a share by 10 to 60% of itself, and typically moves a centre by 0.1 eV, or by 0.3 for an early metal's d and 0.7 for a metal's p."}, "notes": ["Our DFT code projects the states on free atoms' orbitals, made orthogonal by Löwdin's method, and our own script averages over energy, so counts and shares are approximate.", "A shell's centre is the mean energy of the middle 80% of its filled states, over all its element's atoms, and its marks are the means around their 10% and 90% points. Its count includes its share of the bonds, so a formally empty shell has one too.", "What a shell has below the lowest energy that is counted, as in the 2s bands of N, O and F, is left out, so its count can be short.", "Energies are from the Fermi level, and states are counted down to −12 eV. A shell may have gaps between its marks, so its centre is a mean and needn't be a level. Weight in a distant band can pull a mark far out, and the centre too.", "Densities of states are of both spins, and are converged to about 5%, except beside narrow peaks and in dips. Those at the Fermi level are averaged over about 0.1 eV, so beside a steep edge they take in its tail.", "The rest of the states lies in shells that aren't named, such as most elements' outer s, or in no orbital, as between the atoms. Most metals' empty p shells aren't projected on, so their neighbours' counts and shares take in part of that weight.", "The empty d shell of Ra is projected on for the shares, and not for the counts.", "The d shell of Ra is wide enough to take in part of the neighbours' states, so its weight at the Fermi level can be too high.", "The values leave out spin–orbit coupling.", "The remaining notes are on the crystal's structure and ground state.", "Nearly all the compounds of Ra from which the hull is built are copies of like elements' compounds, so a missing competing phase is likelier than usual."], "values": {"filled_shells": {"Nb 4d": {"electrons_per_atom": 2.9, "centre_eV": -4.84, "lower_mark_eV": -7.7, "upper_mark_eV": -0.3}, "O 2p": {"electrons_per_atom": 4.9, "centre_eV": -5.47, "lower_mark_eV": -7.3, "upper_mark_eV": -4.2}}, "states_at_the_fermi_level_per_eV_per_atom": 0.26, "mean_states_per_eV_per_atom_in_ranges_from_the_fermi_level": {"−1.5 to 0 eV": 0.13, "−0.3 to 0 eV": 0.24, "0 to 0.3 eV": 0.29, "0 to 1.5 eV": 0.49}, "shares_at_the_fermi_level_percent": {"Nb 4d": 82, "O 2p": 14, "Ra 6d": 3, "the rest": 2}, "states_at_the_fermi_level_per_eV_per_atom_of_its_element": {"Ra 6d": 0.035, "Nb 4d": 1.06, "O 2p": 0.059}}, "structure": {"cell": {"a": 4.145}, "sites": [["Ra", "1a", 0, 0, 0], ["Nb", "1b", 0.5, 0.5, 0.5], ["O", "3c", 0, 0.5, 0.5]], "relaxed_in": "r²SCAN", "starting_structure": "a guess, made by putting other elements into another crystal's structure, with its cell estimated from like compounds, by learned potentials and a fit to DFT's volumes"}, "ground_state": {"method": "r²SCAN", "program": "our DFT code", "energy_above_hull_meV_per_atom": 0, "magnetic_order": "none"}, "notes_on_the_results": {"notes": ["Within 1.5 eV of the Fermi level the density of states, per eV and atom and averaged over about 0.1 eV, is highest (0.89) at +1.25 eV. Unaveraged, it is under 0.002, as in a gap or a very light band, from about −3.78 to −1.08 eV."]}, "run_times": {"this_property": ["Our DFT code, r²SCAN single point with density of states, 2 runs (5 atoms, 9×9×9 k-mesh, 16×16×16 k-mesh for the density of states): 14 to 21 s each on 4 vCPUs (Intel Xeon).", "Of these, the runs added for the analysis of the shells (methods run: r²SCAN) used 56 vCPU-seconds.", "Of these, the runs added for the analysis of the Fermi level (methods run: r²SCAN) used 84 vCPU-seconds.", "A calculation may also rest on runs that weren't added for it."]}}